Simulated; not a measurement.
{"property": "ideal shear strength", "host": "CaF2", "host_structure": "fluorite-type", "load": "shear on (1 1 1) along [1 1 -2]", "series": ["Ideal strengths of fluorite-type CaF2", "The ideal strength of fluorite-type crystals in shear on (1 1 1) along [1 1 -2]"], "definition": "The crystal's (1 1 1) planes, whose normal is z, are sheared evenly towards [1 1 -2], which is x, with its atoms and the other five stresses relaxed. The ideal strength is the first peak of the true stress against the engineering strain, along a path that keeps the cell's periodicity and the symmetry that the load leaves. It is an upper bound for a crystal with no defects, and real ones usually fail far below it.", "method": "r²SCAN, PBEsol and RPBE each relaxed the crystal and followed its own path, in VASP 6.6.1 (a patched build), in a cell of 3 atoms with 512 k-points and Gaussian smearing of 0.07 eV. All values are from plane waves to 600 eV and the PAW datasets Ca_sv_GW and F_GW_new. Stresses were corrected for the basis's Pulay stress. An optimiser of ours relaxed whatever the load's symmetry leaves free, until what was left should change the stress by about 1% or 0.02 GPa, though a point, even the peak, can be some 6% high where the crystal is about to give way. The highest point was then nudged, within that symmetry, and relaxed again more tightly. A fall of under 2% or 0.03 GPa isn't counted as a peak. The peak is the highest calculated point, so its strain can be off by half a step, and its stress can be about 2% low. HSE06 is a single point at r²SCAN's peak, on 125 k-points. Its stress is the slope of its energy along that path, with r²SCAN's change to the finer mesh added, so it only estimates its own peak. The runs had no spin. r²SCAN's path was tested near its highest stress, and further back if it was unstable there. The test took the phonons by finite displacements (Phonopy), at the 8 wavevectors of a supercell of 24 atoms with 24 k-points, and long waves in every direction from the elastic constants under that stress. It misses instabilities at other wavevectors, and any that has healed by that strain. Wavevectors are in the conventional cell's reciprocal vectors. Gaps are those on the k-mesh. There is no spin–orbit coupling, zero-point motion or temperature.", "known_errors": "On the cases calculated so far, the main method missed its check against published measurements, most of them taken from abstracts or at second hand: a crystal's lowest limit in shear differed from the stress at an indenter's first pop-in by 38% (1.9 GPa) at the median of 22 crystals, and was the higher in 12, and the order was right in 83% of the pairs whose measurements differ by over 30%. In a sample of cases, a finer k-mesh with less smearing moved most peaks by under 1%, but several metals' by up to 7%. Where a curve pauses, the mesh can also decide whether that pause counts as the first peak, and so change the value severalfold. Single points in a second code, our DFT code, on the same structures gave most peak stresses within 2%, and all over 1 GPa within 6%. Where PBEsol's peak was estimated in the same way as HSE06's, as a test, it missed that functional's own by 1% at the median, but by over 10% in a few cases.", "peak_stress_GPa": {"r2SCAN": 10.1, "PBEsol": 8.73, "RPBE": 4.66, "HSE06": 8.92}, "agreement": "The methods span 5.44 GPa, or 67% of their mean size.", "strain_at_the_peak_percent": {"r2SCAN": 24.5, "PBEsol": 23.2, "RPBE": 17.5}, "how_the_path_ends": {"r2SCAN, PBEsol and RPBE": "The stress passes through a smooth peak."}, "earlier_instability": "In r²SCAN the path becomes unstable at about 16.3% strain and 7.79 GPa, which is 77% of its highest stress, by a soft phonon at q = (1, 0, 0). Beyond that the crystal would leave this path. It may fail there, or turn into a less symmetric form that carries more, which wasn't followed.", "peak_stress_over_modulus_under_this_load_r2SCAN": 0.203, "unstrained_crystal": {"space_group": "Fm-3m (225)", "conventional_cell_to_which_the_indices_refer": {"r2SCAN": {"a_ang": 5.435}, "PBEsol": {"a_ang": 5.418}, "RPBE": {"a_ang": 5.608}}, "modulus_under_this_load_from_the_elastic_constants_r2SCAN_GPa": 50, "the_same_from_a_parabola_through_the_path's_first_three_points_r2SCAN_GPa": 49, "structure_r2SCAN": {"cell_ang": [[-1.109, 1.922, 3.138], [-1.109, -1.922, 3.138], [2.219, 0.0, 3.138]], "atoms_ang": ["Ca 0.000 0.000 0.000", "F 0.000 0.000 2.353", "F 0.000 0.000 7.060"]}}, "path_r2SCAN": {"columns": ["strain_percent", "stress_GPa", "energy_meV_per_atom", "volume_change_percent", "strain_along_z_percent", "the_Ca–F_bond_that_stretches_most_ang", "gap_eV"], "rows": ["0.0 | 0.0 | 0.0 | 0.0 | 0.0 | 2.353 | 8.04", "1.4 | 0.69 | 0.4 | 0.0 | 0.0 | 2.364 | 8.01", "3.5 | 1.73 | 2.6 | 0.0 | 0.0 | 2.381 | 7.95", "7.0 | 3.46 | 10.1 | 0.2 | 0.1 | 2.411 | 7.84", "10.5 | 5.18 | 22.6 | 0.4 | 0.3 | 2.445 | 7.69", "14.0 | 6.8 | 39.7 | 0.8 | 0.5 | 2.484 | 7.53", "17.5 | 8.29 | 61.1 | 1.4 | 0.7 | 2.53 | 7.36", "21.0 | 9.51 | 85.8 | 2.3 | 1.0 | 2.587 | 7.18", "24.5 | 10.1 | 111.4 | 3.6 | 0.9 | 2.671 | 7.04", "25.4 | 10.0 | 117.9 | 4.1 | 0.7 | 2.703 | 7.01", "26.2 | 9.92 | 123.4 | 4.6 | 0.7 | 2.73 | 6.99", "27.1 | 9.87 | 129.4 | 5.1 | 0.6 | 2.757 | 6.96", "28.0 | 9.67 | 134.9 | 5.6 | 0.5 | 2.79 | 6.94"]}, "tests_of_stability_r2SCAN": {"columns": ["strain_percent", "lowest_phonon", "stiffness_of_the_softest_long_wave_GPa"], "rows": ["14.0 | 1.90 THz at q = (1, 0, 0) | 17.8", "17.5 | 1.34i THz at q = (1, 0, 0) | 11.0", "21.0 | 2.68i THz at q = (1, 0, 0) | 2.5", "24.5 | 3.48i THz at q = (1, 0, 0) | -9.3"]}, "path_PBEsol_strain_percent_and_stress_GPa": "0.0 0.0; 1.4 0.65; 3.5 1.64; 7.0 3.27; 10.5 4.87; 14.0 6.35; 17.5 7.65; 21.0 8.51; 23.2 8.73; 24.5 8.71; 25.4 8.51; 26.2 8.24; 28.0 7.46", "path_RPBE_strain_percent_and_stress_GPa": "0.0 0.0; 1.4 0.52; 3.5 1.28; 7.0 2.48; 10.5 3.51; 14.0 4.33; 15.8 4.54; 17.5 4.66; 19.2 4.56; 21.0 4.23", "at_the_highest_stress_r2SCAN": {"space_group": "C2/m (12)", "stresses_xx_yy_zz_yz_xz_xy_GPa_tension_positive": [0.0, 0.0, 0.0, 0.0, 10.1, 0.0], "bonds_in_the_cell_with_their_lengths_unstrained_and_here_ang": ["2 Ca–F: 2.35 to 2.67", "2 F–F: 2.72 to 2.94", "2 F–F: 2.72 to 2.86", "2 Ca–F: 2.35 to 2.40", "4 Ca–F: 2.35 to 2.27", "1 F–F: 2.72 to 2.59", "1 F–F: 2.72 to 2.46"], "structure": {"cell_ang": [[-0.408, 1.861, 3.166], [-0.408, -1.861, 3.166], [3.122, 0.0, 3.166]], "atoms_ang": ["Ca 0.000 0.000 0.000", "F 0.584 0.000 2.332", "F 1.722 0.000 7.165"]}}, "gaps_there_on_HSE06's_mesh_eV": {"HSE06": 8.48, "r2SCAN": 7.06}, "run_times": ["r²SCAN relaxation of the crystal, in VASP (3 atoms): 102 s on 16 vCPUs (AMD EPYC).", "r²SCAN relaxations along the path, in VASP (3 atoms): 558 s on 16 vCPUs (AMD EPYC).", "HSE06 single point at the peak, in VASP (3 atoms): 325 s on 32 vCPUs (AMD EPYC).", "r²SCAN single point at the peak, in VASP (3 atoms): 16 s on 16 vCPUs (AMD EPYC).", "r²SCAN phonons and stiffness of the unstrained crystal, in VASP (24 atoms): 452 s on 32 vCPUs (AMD EPYC).", "r²SCAN phonons and stiffness of the strained crystal, in VASP, 4 runs (24 atoms): 723 to 984 s each on 32 vCPUs (AMD EPYC).", "PBEsol relaxation of the crystal, in VASP (3 atoms): 12 s on 16 vCPUs (AMD EPYC).", "PBEsol relaxations along the path, in VASP (3 atoms): 182 s on 16 vCPUs (AMD EPYC).", "RPBE relaxation of the crystal, in VASP (3 atoms): 18 s on 16 vCPUs (AMD EPYC).", "RPBE relaxations along the path, in VASP (3 atoms): 198 s on 16 vCPUs (AMD EPYC)."]}